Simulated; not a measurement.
{"material": "Pbcn MgTe₂O₅(110) on P6₃/mmc InGaO₃(0001)", "family": "junctions of semiconductors and insulators", "design": {"substrate": "InGaO3", "film": "MgTe2O5", "fit": 1}, "method": "One abrupt interface between two stoichiometric slabs in vacuum, at 0 K, with the film strained to the substrate. Indices are on the axes of each space group's standard setting. Each crystal was relaxed beforehand in r²SCAN+rVV10 in VASP. The learned potential PET-MAD ranked its faces and endings, and with D3 chose the arrangement, and but for magnetic metals and some other magnets set the film's thinning and inner displacements and each slab's far face, which DFT holds as they are. r²SCAN+rVV10 in our DFT code (PAW, 480 eV, dipole correction) relaxed up to 6 Å on each side of the interface, and the same atoms of each slab alone, for up to three pairs of endings. The values are those of the pair with the highest work of separation less the cost of its two cuts, which is the potential's less what the bare slabs gain in DFT. Band edges are those of the unstrained bulk crystals in HSE06, plus any spin–orbit shift from r²SCAN in VASP, lined up by the atoms' potentials in each slab's middle, and followed to the interface along any field there.", "check_against_measurements": {"summary": "The valence offsets were compared with published measurements on 103 pairs, whatever face was measured, and the conduction offsets on 40, many of them derived from measured gaps. They were 0.91 and 0.93 eV off (root mean square). Half of the valence offsets were within 0.38 eV, but 19 missed by over 1 eV, and the worst by 3.9 eV. Sorted afterwards, those with a face that is said to be made neutral by a partly filled plane, or with a warning of a field, did no better than predicting no change, and those with a gap of over 6 eV were about 1.2 eV off. The work and the dipole are unchecked. About a fifth of the library was added after this comparison: most of its magnets, ordered alloys and semimetals, every crystal of over 24 atoms, and those with Pr, Nd or a noble gas.", "properties": {"valence offset": {"bar": "missed, with a mean error in a change of 0.92 eV, against a bar of 0.35 and 1.76 for predicting no change", "least_change_taken_as_resolved": "0.95 eV"}, "conduction offset": {"bar": "missed, with a mean error in a change of 0.70 eV, against a bar of 0.35 and 1.42 for predicting no change", "least_change_taken_as_resolved": "0.95 eV"}}}, "warnings": ["Only those faces of MgTe₂O₅ that have small cells were tried, so it may have one of lower energy.", "Nothing tests how far the two crystals would react in time, or whether this interface could be grown. Other faces, endings or oxygen contents can give very different values."], "caution": "Some of these results are doubtful; see the notes after them.", "substrate": {"formula": "InGaO3", "space_group": "P6_3/mmc", "lattice_lengths_A": [3.322, 3.322, 12.027], "face": "(0001)", "cells_in_the_ending": 2, "outer_planes_before_relaxing": "GaO, O₂ at 2.0 Å", "on_the_relaxed_bare_face": "each element's outermost atom lies at a depth of 0.0 Å for O, 0.7 Å for Ga and 3.5 Å for In", "hse06_gap_eV": 3.3, "r2scan_rvv10_gap_without_spin_orbit_coupling_eV": 2.19, "spin_orbit_coupling_included": true, "bare_ionisation_energy_eV": 8.01, "bare_electron_affinity_eV": 4.71}, "film": {"formula": "MgTe2O5", "space_group": "Pbcn", "lattice_lengths_A": [7.217, 10.587, 5.939], "face": "(110)", "cells_in_the_ending": 1, "outer_planes_before_relaxing": "Mg₂O₂, O₂ at 0.4 Å, Te₂O₂ at 1.2 Å, O₄ at 2.4 Å (the cut goes through a plane of Mg₂O₄, and leaves it partly filled, with Mg₂O₂)", "on_the_relaxed_bare_face": "each element's outermost atom lies at a depth of 0.0 Å for O, 0.6 Å for Mg and 0.8 Å for Te", "note": "The lattice lengths are the unstrained crystal's, and the bare levels the strained film's.", "hse06_gap_eV": 3.27, "r2scan_rvv10_gap_without_spin_orbit_coupling_eV": 2.68, "spin_orbit_coupling_included": true, "bare_ionisation_energy_eV": 6.27, "bare_electron_affinity_eV": 3.0}, "fit": "1 cell of MgTe₂O₅(110) on 8 of InGaO₃(0001), with [001] along [01-10], in 76.4 Å² and 248 atoms; the film is strained by +3.7% and −3.1% in the plane and +0.2% along its normal", "values": {"valence_offset_eV": 1.78, "conduction_offset_eV": 1.75, "work_of_separation_J_per_m2": 1.58, "shortest_distance_across_A": 1.9, "interface_dipole_eV": 0.04, "alignment": "staggered (type II), with the lower conduction edge in InGaO₃ and the higher valence edge in MgTe₂O₅"}, "standard_errors": {}, "definitions": {"valence_offset_eV": "The film's valence edge less the substrate's.", "conduction_offset_eV": "The film's conduction edge less the substrate's.", "work_of_separation_J_per_m2": "The energy to part the interface into two relaxed slabs, with the film still strained.", "shortest_distance_across_A": "The shortest distance between an atom of the substrate and one of the film.", "interface_dipole_eV": "How far joining raises the film's levels against the substrate's, from where a common vacuum level puts them."}, "search": ["the learned potential PET-MAD, with D3's dispersion, relaxed 32 placings, and has a work of separation of 1.58 J/m² for this one", "InGaO₃(0001) is made neutral by a partly filled outer plane, and ends, before relaxing and in 2 cells of its face, in GaO, O₂ at 2.0 Å", "MgTe₂O₅ ends, before relaxing and in one cell of its face, in Mg₂O₂, O₂ at 0.4 Å, Te₂O₂ at 1.2 Å, O₄ at 2.4 Å (the cut goes through a plane of Mg₂O₄, and leaves it partly filled, with Mg₂O₂)"], "other_endings": [], "bonding": "shortest distance across 1.90 Å (O–Ga, the film's atom first); contacts within 1.17 times their covalent radii and 0.7 Å of both atoms' shortest: O–Ga 7.8 per nm² at 1.90–2.00 Å, Mg–O 5.2 per nm² at 1.97–2.23 Å, Te–O 2.6 per nm² at 2.09–2.13 Å", "structure": {"cell_A": [[-4.982, -2.877, 0.0], [6.643, -11.506, 0.0], [0.0, 0.0, 56.0]], "symbols": "Ga O O O In In O O Ga O Ga O O O In In O O Ga O Ga O O O In In O O O Ga Ga O O O In In O O Ga O Ga O O O In In O O Ga O Ga O O O In In O O O Ga Ga O O O In In O O Ga O Ga O O O In In O O Ga O Ga O O O In In O O O Ga Ga O O O In In O O Ga O Ga O O O In In O O Ga O Ga O O O In In O O O Ga O O Mg Mg O O Te Te O O O O O O Te Te Te Te O O O O O O Te Te O O Mg Mg O O O O Mg Mg O O Te Te O O O O O O Te Te Te Te O O O O O O Te Te O O Mg Mg O O O O Mg Mg O O Te Te O O O O O O Te Te Te Te O O O O O O Te Te O O Mg Mg O O O O Mg Mg O O Te Te O O O O O O Te Te Te Te O O O O O O Te Te O O Mg Mg O O", "substrate_atoms": 120, "positions_from_the_learned_potential_A": [[2.03, -10.34, 7.32], [1.26, -8.86, 6.62], [3.28, -7.69, 9.19], [1.7, -10.52, 9.1], [4.94, -8.65, 10.14], [1.69, -8.61, 10.3], [1.65, -6.72, 11.31], [0.01, -9.58, 11.23], [1.66, -6.71, 13.22], [4.98, -8.63, 13.22], [-0.0, -9.59, 13.22], [1.66, -8.63, 13.22], [1.66, -6.71, 15.18], [-0.0, -9.59, 15.18], [4.98, -8.63, 16.23], [1.66, -8.63, 16.23], [3.32, -7.67, 17.28], [1.66, -10.55, 17.28], [3.32, -7.67, 19.24], [4.98, -8.63, 19.24], [1.66, -10.55, 19.24], [1.66, -8.63, 19.24], [3.38, -7.65, 21.19], [1.64, -10.64, 21.16], [4.93, -8.64, 22.35], [1.65, -8.61, 21.9], [1.71, -6.65, 23.42], [0.16, -9.59, 23.22], [1.2, -10.82, 25.54], [1.5, -9.24, 24.65], [0.37, -7.46, 7.32], [-0.4, -5.99, 6.62], [1.62, -4.82, 9.19], [0.04, -7.65, 9.1], [3.28, -5.78, 10.14], [0.03, -5.73, 10.3], [-0.01, -3.84, 11.31], [-1.65, -6.7, 11.23], [-0.0, -3.84, 13.22], [3.32, -5.75, 13.22], [-1.66, -6.71, 13.22], [-0.0, -5.75, 13.22], [-0.0, -3.84, 15.18], [-1.66, -6.71, 15.18], [3.32, -5.75, 16.23], [-0.0, -5.75, 16.23], [1.66, -4.79, 17.28], [-0.0, -7.67, 17.28], [1.66, -4.79, 19.24], [3.32, -5.75, 19.24], [-0.0, -7.67, 19.24], [-0.0, -5.75, 19.24], [1.74, -4.85, 21.19], [-0.04, -7.61, 21.2], [-1.63, -8.65, 22.35], [0.06, -5.71, 22.34], [0.04, -3.77, 23.19], [-1.59, -6.76, 23.47], [0.3, -8.04, 25.46], [-1.21, -6.91, 25.3], [-1.29, -4.58, 7.32], [-2.06, -3.11, 6.62], [-0.04, -1.94, 9.19], [-1.62, -4.77, 9.1], [1.62, -2.9, 10.14], [-1.63, -2.86, 10.3], [4.97, -12.47, 11.31], [-3.31, -3.83, 11.23], [-1.66, -0.96, 13.22], [1.66, -2.88, 13.22], [-3.32, -3.84, 13.22], [-1.66, -2.88, 13.22], [-1.66, -0.96, 15.18], [-3.32, -3.84, 15.18], [1.66, -2.88, 16.23], [-1.66, -2.88, 16.23], [-0.0, -1.92, 17.28], [-1.66, -4.79, 17.28], [-0.0, -1.92, 19.24], [1.66, -2.88, 19.24], [-1.66, -4.79, 19.24], [-1.66, -2.88, 19.24], [-0.02, -1.86, 21.16], [-1.65, -4.85, 21.2], [1.67, -2.94, 22.14], [-1.61, -2.86, 22.21], [4.9, -12.43, 23.41], [-3.31, -3.87, 23.13], [-2.65, -5.4, 25.77], [-3.26, -3.89, 24.91], [-2.95, -1.71, 7.32], [2.93, -11.74, 6.62], [4.94, -10.57, 9.19], [3.36, -13.4, 9.1], [6.6, -11.53, 10.14], [3.35, -11.49, 10.3], [3.31, -9.59, 11.31], [1.67, -12.46, 11.23], [3.32, -9.59, 13.22], [0.0, 0.0, 13.22], [1.66, -12.46, 13.22], [3.32, -11.51, 13.22], [3.32, -9.59, 15.18], [1.66, -12.46, 15.18], [0.0, 0.0, 16.23], [3.32, -11.51, 16.23], [4.98, -10.55, 17.28], [3.32, -13.42, 17.28], [4.98, -10.55, 19.24], [0.0, 0.0, 19.24], [3.32, -13.42, 19.24], [3.32, -11.51, 19.24], [4.93, -10.5, 21.25], [3.3, -13.42, 21.22], [6.58, -11.51, 22.21], [3.28, -11.51, 22.29], [3.01, -9.58, 23.32], [1.64, -12.55, 23.43], [-4.75, -3.08, 25.48], [1.67, -12.7, 25.33], [2.43, -13.6, 49.38], [-0.82, -7.81, 49.38], [0.13, -9.46, 48.81], [-3.26, -3.74, 48.81], [-1.92, -5.08, 49.3], [0.6, -11.29, 49.29], [0.86, -12.98, 48.57], [-0.58, -6.14, 48.58], [1.86, -8.92, 48.02], [0.39, -2.08, 48.02], [-0.66, -9.45, 46.97], [-2.86, -3.05, 46.98], [-1.38, -6.6, 46.85], [1.67, -12.5, 46.84], [2.79, -5.6, 46.49], [3.71, -12.74, 46.49], [0.77, -2.15, 46.22], [1.72, -9.28, 46.22], [0.33, -4.06, 45.99], [3.61, -9.85, 46.0], [-0.85, -1.36, 45.64], [1.85, -7.48, 45.65], [3.4, -12.95, 44.66], [3.12, -5.44, 44.66], [4.76, -8.97, 44.62], [-1.03, -4.64, 44.62], [0.09, -5.91, 43.82], [5.32, -10.55, 43.8], [-1.4, -1.14, 43.69], [1.91, -6.88, 43.7], [3.26, -8.6, 43.5], [-0.64, -3.18, 43.47], [-2.44, -5.66, 43.18], [1.47, -11.09, 43.22], [2.22, -13.12, 42.99], [-1.1, -7.38, 42.98], [0.74, -8.36, 42.83], [0.44, -0.85, 42.83], [1.03, -2.44, 42.07], [1.88, -9.64, 42.09], [4.03, -12.79, 42.06], [2.66, -5.89, 42.06], [1.66, -12.75, 40.97], [-1.09, -6.71, 40.97], [0.45, -10.17, 40.73], [-2.82, -4.41, 40.7], [4.93, -9.2, 40.47], [-0.85, -4.91, 40.47], [2.97, -5.83, 40.24], [3.78, -13.0, 40.23], [2.46, -7.74, 39.98], [-0.9, -2.0, 40.0], [1.27, -5.15, 39.73], [4.02, -11.21, 39.73], [-1.1, -5.12, 38.65], [5.24, -9.14, 38.64], [0.23, -1.09, 38.63], [1.04, -8.27, 38.62], [2.19, -9.55, 37.88], [0.82, -2.68, 37.87], [0.71, -4.79, 37.71], [4.02, -10.53, 37.73], [-1.28, -0.74, 37.52], [1.47, -6.83, 37.49], [-0.34, -9.31, 37.2], [-3.07, -3.23, 37.24], [-2.32, -5.27, 37.01], [1.01, -11.03, 37.0], [2.84, -12.01, 36.85], [2.55, -4.5, 36.85], [3.14, -6.09, 36.09], [-2.65, -1.78, 36.11], [-0.51, -4.94, 36.08], [4.77, -9.54, 36.08], [-2.88, -4.9, 34.99], [1.02, -10.36, 35.0], [2.56, -13.82, 34.76], [-0.71, -8.06, 34.72], [0.4, -1.35, 34.49], [1.25, -8.56, 34.49], [5.08, -9.48, 34.26], [-0.76, -5.14, 34.25], [4.57, -11.39, 34.0], [1.21, -5.65, 34.02], [3.38, -8.8, 33.76], [-0.51, -3.35, 33.75], [1.01, -8.77, 32.67], [0.71, -1.28, 32.67], [2.34, -4.74, 32.65], [3.15, -11.93, 32.64], [-2.35, -1.69, 31.9], [2.93, -6.33, 31.89], [2.82, -8.44, 31.74], [-0.52, -2.68, 31.75], [0.83, -4.39, 31.54], [3.57, -10.48, 31.51], [1.77, -12.96, 31.22], [-0.96, -6.88, 31.26], [-0.22, -8.93, 31.02], [-3.53, -3.14, 30.99], [-1.69, -4.13, 30.81], [4.7, -8.14, 30.89], [5.3, -9.7, 30.06], [-0.55, -5.46, 30.12], [1.56, -8.55, 30.14], [0.25, -1.68, 30.08], [-0.84, -8.71, 28.99], [-3.53, -2.4, 28.98], [-1.83, -6.07, 28.69], [1.44, -11.65, 28.68], [2.5, -5.12, 28.43], [3.41, -12.17, 28.35], [0.56, -1.63, 28.24], [1.44, -8.82, 28.3], [0.38, -3.53, 27.87], [3.35, -9.29, 28.19], [-1.2, -1.22, 27.67], [1.66, -7.0, 27.81], [3.2, -12.41, 26.46], [2.78, -5.11, 26.52], [4.43, -8.31, 26.68], [-1.31, -4.29, 26.9], [-0.12, -5.49, 26.02], [4.95, -10.06, 26.16], [-1.59, -0.94, 25.51], [1.63, -6.56, 25.61], [2.92, -8.15, 25.56], [-1.65, -2.98, 25.5]], "relaxed_positions_A": [[2.03, -10.34, 7.32], [1.26, -8.86, 6.62], [3.28, -7.69, 9.19], [1.7, -10.52, 9.1], [4.94, -8.65, 10.14], [1.69, -8.61, 10.3], [1.65, -6.72, 11.31], [0.01, -9.58, 11.23], [1.66, -6.71, 13.22], [4.98, -8.63, 13.22], [0.0, -9.59, 13.22], [1.66, -8.63, 13.22], [1.66, -6.71, 15.18], [0.0, -9.59, 15.18], [4.98, -8.63, 16.23], [1.66, -8.63, 16.23], [3.32, -7.67, 17.28], [1.66, -10.55, 17.28], [3.32, -7.67, 19.24], [4.98, -8.63, 19.24], [1.66, -10.55, 19.24], [1.66, -8.63, 19.24], [3.38, -7.64, 21.18], [1.64, -10.64, 21.15], [4.93, -8.65, 22.35], [1.65, -8.6, 21.91], [1.71, -6.66, 23.4], [0.16, -9.59, 23.22], [1.19, -10.82, 25.54], [1.48, -9.24, 24.65], [0.37, -7.46, 7.32], [-0.4, -5.99, 6.62], [1.62, -4.82, 9.19], [0.04, -7.65, 9.1], [3.28, -5.78, 10.14], [0.03, -5.73, 10.3], [-0.01, -3.84, 11.31], [-1.65, -6.7, 11.23], [0.0, -3.84, 13.22], [3.32, -5.75, 13.22], [-1.66, -6.71, 13.22], [0.0, -5.75, 13.22], [0.0, -3.84, 15.18], [-1.66, -6.71, 15.18], [3.32, -5.75, 16.23], [0.0, -5.75, 16.23], [1.66, -4.79, 17.28], [0.0, -7.67, 17.28], [1.66, -4.79, 19.24], [3.32, -5.75, 19.24], [0.0, -7.67, 19.24], [0.0, -5.75, 19.24], [1.74, -4.85, 21.18], [-0.05, -7.61, 21.19], [-1.63, -8.65, 22.35], [0.06, -5.71, 22.34], [0.05, -3.78, 23.19], [-1.6, -6.75, 23.46], [0.28, -8.02, 25.43], [-1.24, -6.9, 25.3], [-1.29, -4.58, 7.32], [-2.06, -3.11, 6.62], [-0.04, -1.94, 9.19], [-1.62, -4.77, 9.1], [1.62, -2.9, 10.14], [-1.63, -2.86, 10.3], [4.97, -12.47, 11.31], [-3.31, -3.83, 11.23], [-1.66, -0.96, 13.22], [1.66, -2.88, 13.22], [-3.32, -3.84, 13.22], [-1.66, -2.88, 13.22], [-1.66, -0.96, 15.18], [-3.32, -3.84, 15.18], [1.66, -2.88, 16.23], [-1.66, -2.88, 16.23], [0.0, -1.92, 17.28], [-1.66, -4.79, 17.28], [0.0, -1.92, 19.24], [1.66, -2.88, 19.24], [-1.66, -4.79, 19.24], [-1.66, -2.88, 19.24], [-0.02, -1.86, 21.16], [-1.65, -4.85, 21.19], [1.67, -2.94, 22.15], [-1.61, -2.86, 22.23], [4.9, -12.43, 23.41], [-3.3, -3.87, 23.13], [-2.65, -5.4, 25.76], [-3.25, -3.89, 24.92], [-2.95, -1.71, 7.32], [2.93, -11.74, 6.62], [4.94, -10.57, 9.19], [3.36, -13.4, 9.1], [6.6, -11.53, 10.14], [3.35, -11.49, 10.3], [3.31, -9.59, 11.31], [1.67, -12.46, 11.23], [3.32, -9.59, 13.22], [0.0, 0.0, 13.22], [1.66, -12.46, 13.22], [3.32, -11.51, 13.22], [3.32, -9.59, 15.18], [1.66, -12.46, 15.18], [0.0, 0.0, 16.23], [3.32, -11.51, 16.23], [4.98, -10.55, 17.28], [3.32, -13.42, 17.28], [4.98, -10.55, 19.24], [0.0, 0.0, 19.24], [3.32, -13.42, 19.24], [3.32, -11.51, 19.24], [4.94, -10.5, 21.24], [3.3, -13.41, 21.21], [6.58, -11.51, 22.23], [3.28, -11.51, 22.29], [3.02, -9.58, 23.31], [1.64, -12.54, 23.42], [-4.75, -3.06, 25.44], [1.66, -12.68, 25.33], [2.43, -13.62, 49.37], [-0.82, -7.83, 49.37], [0.13, -9.48, 48.8], [-3.26, -3.76, 48.8], [-1.92, -5.1, 49.28], [0.6, -11.31, 49.28], [0.86, -12.99, 48.56], [-0.58, -6.15, 48.57], [1.85, -8.93, 48.01], [0.39, -2.09, 48.01], [-0.66, -9.46, 46.96], [-2.86, -3.06, 46.97], [-1.38, -6.62, 46.84], [1.66, -12.52, 46.83], [2.78, -5.62, 46.48], [3.71, -12.76, 46.48], [0.77, -2.17, 46.21], [1.71, -9.29, 46.21], [0.33, -4.08, 45.98], [3.61, -9.87, 45.99], [-0.85, -1.38, 45.63], [1.84, -7.49, 45.64], [3.39, -12.97, 44.65], [3.12, -5.45, 44.65], [4.75, -8.99, 44.61], [-1.03, -4.66, 44.61], [0.09, -5.93, 43.81], [5.32, -10.57, 43.79], [-1.4, -1.16, 43.68], [1.91, -6.9, 43.69], [3.26, -8.61, 43.49], [-0.64, -3.19, 43.46], [-2.45, -5.68, 43.17], [1.47, -11.1, 43.2], [2.22, -13.14, 42.98], [-1.1, -7.4, 42.97], [0.73, -8.38, 42.82], [0.44, -0.86, 42.82], [1.03, -2.46, 42.06], [1.88, -9.65, 42.08], [4.02, -12.81, 42.05], [2.66, -5.91, 42.05], [1.66, -12.77, 40.95], [-1.09, -6.72, 40.96], [0.45, -10.19, 40.72], [-2.82, -4.43, 40.69], [4.93, -9.22, 40.46], [-0.86, -4.93, 40.46], [2.97, -5.85, 40.22], [3.78, -13.02, 40.22], [2.46, -7.76, 39.97], [-0.9, -2.02, 39.99], [1.27, -5.17, 39.72], [4.02, -11.22, 39.72], [-1.1, -5.14, 38.63], [5.24, -9.15, 38.63], [0.23, -1.11, 38.62], [1.04, -8.29, 38.61], [2.19, -9.56, 37.87], [0.82, -2.7, 37.86], [0.71, -4.81, 37.7], [4.01, -10.55, 37.71], [-1.28, -0.76, 37.51], [1.46, -6.84, 37.48], [-0.34, -9.33, 37.19], [-3.07, -3.25, 37.23], [-2.32, -5.28, 37.0], [1.01, -11.05, 36.99], [2.84, -12.03, 36.84], [2.55, -4.51, 36.84], [3.13, -6.11, 36.08], [-2.65, -1.8, 36.1], [-0.51, -4.95, 36.07], [4.76, -9.56, 36.07], [-2.88, -4.92, 34.98], [1.01, -10.37, 34.98], [2.55, -13.84, 34.74], [-0.71, -8.08, 34.71], [0.4, -1.36, 34.48], [1.25, -8.58, 34.48], [5.08, -9.5, 34.25], [-0.76, -5.16, 34.24], [4.57, -11.41, 33.99], [1.21, -5.67, 34.01], [3.37, -8.82, 33.74], [-0.52, -3.37, 33.74], [1.01, -8.79, 32.66], [0.71, -1.3, 32.65], [2.34, -4.76, 32.64], [3.14, -11.94, 32.63], [-2.35, -1.71, 31.89], [2.93, -6.35, 31.88], [2.81, -8.46, 31.73], [-0.52, -2.69, 31.74], [0.83, -4.41, 31.53], [3.57, -10.5, 31.5], [1.77, -12.98, 31.21], [-0.96, -6.9, 31.25], [-0.23, -8.94, 31.01], [-3.53, -3.16, 30.98], [-1.68, -4.15, 30.78], [4.7, -8.16, 30.86], [5.3, -9.73, 30.06], [-0.54, -5.48, 30.11], [1.56, -8.57, 30.13], [0.25, -1.7, 30.07], [-0.85, -8.71, 28.98], [-3.53, -2.41, 28.96], [-1.82, -6.08, 28.66], [1.44, -11.68, 28.66], [2.5, -5.11, 28.42], [3.4, -12.18, 28.35], [0.56, -1.64, 28.23], [1.43, -8.83, 28.29], [0.37, -3.54, 27.86], [3.33, -9.31, 28.15], [-1.19, -1.22, 27.66], [1.65, -7.02, 27.8], [3.19, -12.41, 26.47], [2.78, -5.11, 26.52], [4.4, -8.33, 26.68], [-1.31, -4.28, 26.9], [-0.13, -5.48, 26.02], [4.94, -10.07, 26.14], [-1.59, -0.93, 25.53], [1.61, -6.56, 25.63], [2.91, -8.16, 25.54], [-1.65, -2.98, 25.49]], "largest_force_eV_per_A": 0.061}, "notes_on_the_results": {"warnings": ["InGaO₃'s bare levels, and so the dipole, are those of its partly filled plane, and may be far from a real surface's. So may the line-up, where the crystals hardly bond.", "MgTe₂O₅'s bare levels, and so the dipole, are those of its partly filled plane, and may be far from a real surface's. So may the line-up, where the crystals hardly bond.", "The joined cell has rearranged, moving an atom of O in InGaO₃ by 2.0 Å, and another search could end elsewhere.", "The crystals have begun to react or mix, and the values include that. These atoms have lost at least half of their shortest bonds to their own crystal, and are bonded to the other: 1 O of MgTe₂O₅ (from Mg to Ga)."]}, "run_times": ["structure search with the learned potential PET-MAD and D3 (248 atoms): 744 s on 16 vCPUs (Intel Xeon).", "r²SCAN+rVV10 potentials and edges of a bulk crystal in our DFT code, 2 runs (10 to 32 atoms): 6 to 8 s each on 16 vCPUs (AMD EPYC).", "HSE06 band edges of a bulk crystal in our DFT code (10 atoms): 8 s on 16 vCPUs (AMD EPYC).", "HSE06 band edges of a bulk crystal in our DFT code (32 atoms): 12 s on 60 vCPUs (AMD EPYC).", "r²SCAN+rVV10 relaxation of a slab in our DFT code, 3 runs (120 to 248 atoms): 115 to 1,691 s each on 16 vCPUs (AMD EPYC).", "r²SCAN+rVV10 single point of a slab in our DFT code, 3 runs (120 to 248 atoms): 51 to 493 s each on 16 vCPUs (AMD EPYC)."]}